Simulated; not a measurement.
{"property": "local vibrational modes of a defect", "host": "wurtzite GaN", "formula": "GaN", "defect": "Cd on a site of Ga paired with S on a site of N", "symbol": "Cd_Ga–S_N", "charge": "0", "space_group_of_the_host": "P6_3mc", "series": ["Local modes of S on a site of N paired with another defect, in wurtzite GaN", "Local modes of Cd_Ga–S_N in wurtzite GaN, by charge", "Local modes of Cd_Ga–S_N(0) across hosts"], "method": "Every value is calculated by DFT, and not measured, in the plane-wave PAW program VASP 6.6.1, and is in the meta-GGA r²SCAN unless it's under another method's name. The cell has 72 sites, on the lattice of r²SCAN in our DFT code, with one mean-value k-point, a cutoff of 500 eV and the PAW files Cd_GW, Ga_d_GW, N_GW_new and S_GW. Each run began with a rough one in PBEsol. The form and spin that it starts from were the lowest at this charge in HSE06, in a search of many sites, shapes and spins in our DFT code, on an earlier build, in which this charge is stable for some Fermi levels. That leaves out states whose carrier spreads into the host's bands. Such a search misses a lower form in about 4% of cases. r²SCAN relaxed that start, and moved the light atom (S#1) by ±0.02 Å along three axes. The other force constants began as the perfect supercell's in r²SCAN, with guessed springs for new bonds. Those that a local mode needs were then calculated, by further moves along it, until at least 95% of it lay along calculated moves. That analysis is by our own code. To compare methods, the screened hybrid HSE06 and the GGAs PBEsol and RPBE were each set to relax the defect in that cell, and to move it there along the highest of those modes, up to three (only the highest of a degenerate set), allowing for a small change in their shape. All keep that one lattice. Each method's own would change its values. There is no dispersion term, spin–orbit coupling, temperature or zero-point expansion of the lattice.", "lab_check": "For modes of heavier atoms, r²SCAN passed a check against 45 measured lines in semiconductors, with none in an oxide. It found no mode for one. Its harmonic values of the rest were 2.0% off on average and 9% at worst, and its changes between defects in one host were 8% off, with the right sign in 269 of the 270 that were over 3%. HSE06 was about 2% off, and PBEsol and RPBE 3 to 4% too low. Over both H and heavier atoms, 45 isotope shifts were 4.6% off. Most of the measured lines were read in abstracts, reviews and tables, and no mode in a gap of the host's bands was among them.", "known_error": "In 95 defects in oxides, nitrides and other crystals with wide gaps, a cell of about twice this size changed local modes by 0.5% on average and 2.6% at most, but for one that relaxed otherwise. A 2×2×2 k-mesh changed those of about 120 defects by 0.2% on average and 3% at most. Harder PAW files at 950 eV changed 115 defects' modes by 0.5% on average and 7% at most. Moving every atom changed three defects' by at most 0.2%. A mode near a band's edge can count as local in one cell and not in another, and one can be missed if it's weakly localised, above all in a gap, or if it lies mostly on a displaced neighbour. Under 1,000 cm⁻¹ HSE06's values, which come from its forces, are now and then rough. ", "definitions": "A local mode here lies outside the perfect crystal's phonon bands (over 1% above their top, or in a gap and 2.5% clear of them), and has at least 30% of its kinetic energy on the light atoms and their neighbours. The defect's other atoms may have modes of their own, which are given apart, and only where they were calculated and lie over 2% above the bands. The point group is that of the atoms within about 3 Å of the defect, to 0.05 Å. Modes that it makes degenerate are given as one, at their mean, since the cell's shape and its k-points can split them, and can lower the point group too. Wavenumbers are harmonic unless they're called anharmonic, and are for each element's commonest isotope. Whether a mode shows in infrared absorption or Raman scattering isn't calculated. A light atom's force constants and own wavenumbers are with every other atom held, along its three principal axes, and aren't lines of a spectrum. Its quartiles are those of the wavenumbers among which its kinetic energy along that axis is shared once all atoms move. Inside the host's bands these are rough, since they rest mostly on the perfect crystal's force constants, and are no sharp lines. A small v is a vacancy.", "structure_in_r²SCAN": {"shape": "One S lies on a 4-fold site of N, with 3 Ga at 2.21 to 2.23 Å and 1 Cd at 2.41 Å. One Cd lies 0.36 Å from a 4-fold site of Ga, with 3 N at 2.13 to 2.14 Å and 1 S at 2.41 Å. Those two atoms are 2.41 Å apart.", "point_group": "Cs", "atoms_Å": {"S#1": "0.000 0.000 0.000", "Ga#2": "1.760 1.082 0.790", "Ga#3": "-0.081 -2.069 0.787", "Ga#4": "-0.081 0.043 -2.231", "Cd#5": "-1.968 1.122 0.816"}, "largest_force_left_eV/Å": 0.01}, "electrons_in_r²SCAN": {"net_spin_μB": 0, "least_gap_within_one_spin_at_the_k_point_eV": 3.44, "energies_of_other_net_spins_above_it_unrelaxed_eV": {"2 μB": 3.42}}, "top_of_the_host's_phonon_bands_in_r²SCAN": "742 cm⁻¹, from the force constants of a perfect cell of 156 sites. Those lack the long-range field of the longest longitudinal optical waves, which may lie higher, or in a gap. Without that field a gap among the optical bands can also close, and a mode in it then isn't listed.", "local_modes": [{"r²SCAN_wavenumber_cm⁻¹": 428, "degeneracy": 1, "lies": "in the gap between the host's phonon bands, from 342 to 538 cm⁻¹", "shares_of_its_kinetic_energy": {"S#1": 0.75, "Ga#2": 0.13, "Ga#3": 0.08}, "moves_for_a_longest_of_1": {"S#1": "-0.57 -0.81 -0.14", "Ga#2": "0.23 0.14 0.09", "Ga#3": "0.02 0.22 -0.06"}, "changes_of_bonds_with_those_moves": {"S#1–Ga#2": 1.18, "S#1–Ga#3": -0.95, "S#1–Ga#4": -0.18}, "direction_of_S#1's_move": "82° from the c axis", "isotopes_in_r²SCAN": [{"change": "³⁴S in place of ³²S at S#1", "wavenumber_cm⁻¹": 418, "shift_cm⁻¹": -9.5}], "by_method_cm⁻¹": {"r²SCAN": 428, "HSE06": 426, "PBEsol": 415, "RPBE": 422}, "methods'_range_as_%_of_their_mean": 3.1}, {"r²SCAN_wavenumber_cm⁻¹": 421, "degeneracy": 1, "lies": "in the gap between the host's phonon bands, from 342 to 538 cm⁻¹", "shares_of_its_kinetic_energy": {"S#1": 0.75, "Ga#4": 0.1, "Ga#3": 0.07, "Ga#2": 0.03}, "moves_for_a_longest_of_1": {"S#1": "0.26 -0.34 0.90", "Ga#2": "-0.10 -0.04 -0.08", "Ga#3": "-0.01 0.19 -0.10", "Ga#4": "0.00 0.01 -0.25"}, "changes_of_bonds_with_those_moves": {"S#1–Ga#2": -0.49, "S#1–Ga#3": -0.84, "S#1–Ga#4": 1.17}, "direction_of_S#1's_move": "25° from the c axis", "isotopes_in_r²SCAN": [{"change": "³⁴S in place of ³²S at S#1", "wavenumber_cm⁻¹": 412, "shift_cm⁻¹": -9.4}], "by_method_cm⁻¹": {"r²SCAN": 421, "HSE06": 419, "PBEsol": 409, "RPBE": 416}, "methods'_range_as_%_of_their_mean": 2.9}, {"r²SCAN_wavenumber_cm⁻¹": 375, "degeneracy": 1, "lies": "in the gap between the host's phonon bands, from 342 to 538 cm⁻¹", "motion": "It mainly stretches Cd#5–S#1.", "shares_of_its_kinetic_energy": {"S#1": 0.73, "Ga#4": 0.07, "Cd#5": 0.06, "Ga#3": 0.05, "Ga#2": 0.04}, "moves_for_a_longest_of_1": {"S#1": "0.78 -0.47 -0.41", "Ga#2": "-0.14 -0.07 -0.04", "Ga#3": "-0.01 0.17 -0.05", "Ga#4": "-0.01 0.00 0.20", "Cd#5": "-0.12 0.07 0.05"}, "changes_of_bonds_with_those_moves": {"S#1–Ga#2": -0.41, "S#1–Ga#3": -0.44, "S#1–Ga#4": -0.58, "S#1–Cd#5": 1.15}, "direction_of_S#1's_move": "66° from the c axis", "isotopes_in_r²SCAN": [{"change": "³⁴S in place of ³²S at S#1", "wavenumber_cm⁻¹": 367, "shift_cm⁻¹": -8.0}], "by_method_cm⁻¹": {"r²SCAN": 375, "HSE06": 374, "PBEsol": 366, "RPBE": 371}, "methods'_range_as_%_of_their_mean": 2.4}], "light_atoms_in_r²SCAN": [{"atom": "S#1", "neighbours_Å": {"Ga#2": 2.212, "Ga#3": 2.215, "Ga#4": 2.233, "Cd#5": 2.408}, "principal_axes": [{"axis": "0.59 0.74 0.31", "force_constant_eV/Å²": 18.5, "own_wavenumber_cm⁻¹": 396, "quartiles_cm⁻¹": [430, 430, 430]}, {"axis": "-0.11 0.46 -0.88", "force_constant_eV/Å²": 18.2, "own_wavenumber_cm⁻¹": 394, "quartiles_cm⁻¹": [420, 420, 420]}, {"axis": "0.80 -0.49 -0.36", "force_constant_eV/Å²": 14.4, "own_wavenumber_cm⁻¹": 350, "quartiles_cm⁻¹": [370, 370, 370]}]}], "bonds_by_method_Å": {"mean from S#1 to Ga#2, Ga#3 and Ga#4": {"r²SCAN": 2.22, "HSE06": 2.223, "PBEsol": 2.222, "RPBE": 2.222}}, "host_crystal": {"primitive_cell_Å": ["3.1839 0.0000 0.0000", "-1.5920 2.7574 0.0000", "0.0000 0.0000 5.1846"], "supercell_matrices": {"72 sites": [[-2, 1, 1], [2, -1, 1], [3, 3, 1]]}}, "run_times": ["r²SCAN relaxation, force constants and local modes, in VASP, in the small cell (72 atoms): 1,384 s on 16 vCPUs (AMD EPYC).", "HSE06 relaxation and displacements, in VASP, in the small cell (72 atoms): 2,504 s on 32 vCPUs (AMD EPYC).", "PBEsol relaxation and displacements, in VASP, in the small cell (72 atoms): 713 s on 16 vCPUs (AMD EPYC).", "RPBE relaxation and displacements, in VASP, in the small cell (72 atoms): 312 s on 16 vCPUs (Intel Xeon).", "r²SCAN single point at another spin, in VASP, in the small cell (72 atoms): 163 s on 16 vCPUs (Intel Xeon)."]}